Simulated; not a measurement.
{"series": "Diffusion of Au along interfaces of Ir (fcc)", "what_changes": "the liner or cap", "about": "These values are gathered from the members' own records, and the series may have further members that aren't given here. A pair of members is compared in the methods that have both. The methods disagree on it if two put it in opposite orders, each by more than any stated margin, and it's otherwise too close to tell if one is within that margin. Signs are counted likewise. A percentage is null where the mean size is within the margin. Agreement between methods doesn't show that they're right.", "quantities": [{"quantity": "activation energy in the easiest direction, in eV", "methods_and_checks": ["r²SCAN forms and saddles in the DFT code, from a learned potential's search, with the other methods as single points on those structures, scaled to their own lattices. They're at 0 K, with one defect in a small periodic cell. Each activation energy counts from the lowest state in its own cell, so an interface that binds the mover can have a higher one than the crystal and still carry more. H, B, C, N and O were made to travel only as interstitials. Guests weren't tried inside the liner or cap. This sort missed its lab check, of activation energies along wires' interfaces. Differences between liners or caps were off by 0.39 eV, or 128% of their measured size. Real liners and caps are often amorphous, and ours are crystals."], "members": [{"member": "coincidence interface of Ir(111) with O-terminated α-quartz SiO2(0001)", "note": "For Au as an interstitial, or on a site beside an interstitial Ir atom, at the interface: its highest hop along [-101] moves 5 atoms at once, by 8.5 Å in all, in a cell only 9.8 Å wide, so its barrier may depend on that width.", "r²SCAN": 2.6, "PBEsol": 2.65, "RPBE": 2.66}, {"member": "coincidence interface of Ir(111) with Ti-terminated TiN(111)", "note": "For Au in place of Ir, with one Ir vacancy, at the interface: the host can rebuild around it into a structure that is 0.92 eV lower in r²SCAN, at the relaxations' settings. That was set aside, so its forms here are only metastable, and a route through rebuilt ones might have a lower top.", "r²SCAN": 3.66, "PBEsol": 3.93, "RPBE": 3.41}], "agreement": {"margin": 0.05, "all methods": {"on_each_member's_sign": {"agree": 2, "disagree": 0}, "on_each_pair's_order": {"agree": 1, "disagree": 0}}, "PBEsol against r²SCAN": {"on_each_member's_sign": {"agree": 2, "disagree": 0}, "on_each_pair's_order": {"agree": 1, "disagree": 0}, "mean_difference": 0.16, "mean_absolute_difference_as_percent_of_the_mean_size": 5.1, "mean_absolute_difference_in_changes_between_members_as_percent_of_their_mean_size": 20.8}, "RPBE against r²SCAN": {"on_each_member's_sign": {"agree": 2, "disagree": 0}, "on_each_pair's_order": {"agree": 1, "disagree": 0}, "mean_difference": -0.095, "mean_absolute_difference_as_percent_of_the_mean_size": 5.0, "mean_absolute_difference_in_changes_between_members_as_percent_of_their_mean_size": 29.2}}}, {"quantity": "segregation energy of the lowest state, in eV (negative where it's bound)", "methods_and_checks": ["r²SCAN forms and saddles in the DFT code, from a learned potential's search, with the other methods as single points on those structures, scaled to their own lattices. They're at 0 K, with one defect in a small periodic cell. Each activation energy counts from the lowest state in its own cell, so an interface that binds the mover can have a higher one than the crystal and still carry more. H, B, C, N and O were made to travel only as interstitials. Guests weren't tried inside the liner or cap. This sort missed its lab check, of activation energies along wires' interfaces. Differences between liners or caps were off by 0.39 eV, or 128% of their measured size. Real liners and caps are often amorphous, and ours are crystals."], "members": [{"member": "coincidence interface of Ir(111) with O-terminated α-quartz SiO2(0001)", "note": "For Au as an interstitial, or on a site beside an interstitial Ir atom, at the interface: its highest hop along [-101] moves 5 atoms at once, by 8.5 Å in all, in a cell only 9.8 Å wide, so its barrier may depend on that width.", "r²SCAN": -1.56, "PBEsol": -1.49, "RPBE": -1.54}, {"member": "coincidence interface of Ir(111) with Ti-terminated TiN(111)", "note": "For Au in place of Ir, with one Ir vacancy, at the interface: the host can rebuild around it into a structure that is 0.92 eV lower in r²SCAN, at the relaxations' settings. That was set aside, so its forms here are only metastable, and a route through rebuilt ones might have a lower top.", "r²SCAN": -0.55, "PBEsol": -0.62, "RPBE": -0.55}], "agreement": {"margin": 0.05, "all methods": {"on_each_member's_sign": {"agree": 2, "disagree": 0}, "on_each_pair's_order": {"agree": 1, "disagree": 0}}, "PBEsol against r²SCAN": {"on_each_member's_sign": {"agree": 2, "disagree": 0}, "on_each_pair's_order": {"agree": 1, "disagree": 0}, "mean_difference": 0.0, "mean_absolute_difference_as_percent_of_the_mean_size": 6.6, "mean_absolute_difference_in_changes_between_members_as_percent_of_their_mean_size": 13.9}, "RPBE against r²SCAN": {"on_each_member's_sign": {"agree": 2, "disagree": 0}, "on_each_pair's_order": {"agree": 1, "disagree": 0}, "mean_difference": 0.01, "mean_absolute_difference_as_percent_of_the_mean_size": 0.9, "mean_absolute_difference_in_changes_between_members_as_percent_of_their_mean_size": 2.0}}}, {"quantity": "activation energy in the easiest direction less the perfect crystal's, in eV", "methods_and_checks": ["r²SCAN forms and saddles in the DFT code, from a learned potential's search, with the other methods as single points on those structures, scaled to their own lattices. They're at 0 K, with one defect in a small periodic cell. Each activation energy counts from the lowest state in its own cell, so an interface that binds the mover can have a higher one than the crystal and still carry more. H, B, C, N and O were made to travel only as interstitials. Guests weren't tried inside the liner or cap. This sort missed its lab check, of activation energies along wires' interfaces. Differences between liners or caps were off by 0.39 eV, or 128% of their measured size. Real liners and caps are often amorphous, and ours are crystals."], "members": [{"member": "coincidence interface of Ir(111) with O-terminated α-quartz SiO2(0001)", "note": "For Au as an interstitial, or on a site beside an interstitial Ir atom, at the interface: its highest hop along [-101] moves 5 atoms at once, by 8.5 Å in all, in a cell only 9.8 Å wide, so its barrier may depend on that width.", "r²SCAN": -1.36, "PBEsol": -1.69, "RPBE": -1.06}, {"member": "coincidence interface of Ir(111) with Ti-terminated TiN(111)", "note": "For Au in place of Ir, with one Ir vacancy, at the interface: the host can rebuild around it into a structure that is 0.92 eV lower in r²SCAN, at the relaxations' settings. That was set aside, so its forms here are only metastable, and a route through rebuilt ones might have a lower top.", "r²SCAN": -0.3, "PBEsol": -0.41, "RPBE": -0.32}], "agreement": {"margin": 0.05, "all methods": {"on_each_member's_sign": {"agree": 2, "disagree": 0}, "on_each_pair's_order": {"agree": 1, "disagree": 0}}, "PBEsol against r²SCAN": {"on_each_member's_sign": {"agree": 2, "disagree": 0}, "on_each_pair's_order": {"agree": 1, "disagree": 0}, "mean_difference": -0.22, "mean_absolute_difference_as_percent_of_the_mean_size": 26.5, "mean_absolute_difference_in_changes_between_members_as_percent_of_their_mean_size": 20.8}, "RPBE against r²SCAN": {"on_each_member's_sign": {"agree": 2, "disagree": 0}, "on_each_pair's_order": {"agree": 1, "disagree": 0}, "mean_difference": 0.14, "mean_absolute_difference_as_percent_of_the_mean_size": 19.3, "mean_absolute_difference_in_changes_between_members_as_percent_of_their_mean_size": 30.2}}}, {"quantity": "activation energy of that mover's dilute flux in the easiest direction less the perfect crystal's, in eV (with the segregation energy counted)", "methods_and_checks": ["r²SCAN forms and saddles in the DFT code, from a learned potential's search, with the other methods as single points on those structures, scaled to their own lattices. They're at 0 K, with one defect in a small periodic cell. Each activation energy counts from the lowest state in its own cell, so an interface that binds the mover can have a higher one than the crystal and still carry more. H, B, C, N and O were made to travel only as interstitials. Guests weren't tried inside the liner or cap. This sort missed its lab check, of activation energies along wires' interfaces. Differences between liners or caps were off by 0.39 eV, or 128% of their measured size. Real liners and caps are often amorphous, and ours are crystals."], "members": [{"member": "coincidence interface of Ir(111) with O-terminated α-quartz SiO2(0001)", "note": "For Au as an interstitial, or on a site beside an interstitial Ir atom, at the interface: its highest hop along [-101] moves 5 atoms at once, by 8.5 Å in all, in a cell only 9.8 Å wide, so its barrier may depend on that width.", "r²SCAN": -2.92, "PBEsol": -3.18, "RPBE": -2.6}, {"member": "coincidence interface of Ir(111) with Ti-terminated TiN(111)", "note": "For Au in place of Ir, with one Ir vacancy, at the interface: the host can rebuild around it into a structure that is 0.92 eV lower in r²SCAN, at the relaxations' settings. That was set aside, so its forms here are only metastable, and a route through rebuilt ones might have a lower top.", "r²SCAN": -0.85, "PBEsol": -1.03, "RPBE": -0.87}], "agreement": {"margin": 0.05, "all methods": {"on_each_member's_sign": {"agree": 2, "disagree": 0}, "on_each_pair's_order": {"agree": 1, "disagree": 0}}, "PBEsol against r²SCAN": {"on_each_member's_sign": {"agree": 2, "disagree": 0}, "on_each_pair's_order": {"agree": 1, "disagree": 0}, "mean_difference": -0.22, "mean_absolute_difference_as_percent_of_the_mean_size": 11.7, "mean_absolute_difference_in_changes_between_members_as_percent_of_their_mean_size": 3.9}, "RPBE against r²SCAN": {"on_each_member's_sign": {"agree": 2, "disagree": 0}, "on_each_pair's_order": {"agree": 1, "disagree": 0}, "mean_difference": 0.15, "mean_absolute_difference_as_percent_of_the_mean_size": 9.0, "mean_absolute_difference_in_changes_between_members_as_percent_of_their_mean_size": 16.4}}}]}